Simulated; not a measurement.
{"series": "Selective deposition: HfI₄ [hafnium tetraiodide] on a layer of Si(nPr)(OMe)₃ [trimethoxy(propyl)silane] on each surface", "what_changes": "the surface", "about": "These values are gathered from the members' own records, and the series may have further members that aren't given here. A pair of members is compared in the methods that have both. The methods disagree on it if two put it in opposite orders, each by more than any stated margin, and it's otherwise too close to tell if one is within that margin. Signs are counted likewise. A percentage is null where the mean size is within the margin. Agreement between methods doesn't show that they're right.", "quantities": [{"quantity": "the whole precursor's adsorption energy on the full layer, in eV", "methods_and_checks": ["Plane-wave PAW DFT on slabs in the DFT code. Learned potentials proposed the structures, r²SCAN+rVV10 converged them, and any other method is a single point on those. Energies have no zero-point terms. Each member has the fastest of its searched reactions, by transition-state theory at 250 °C and 10 Pa, so the sort can change along the series. A product can fall back until its by-product leaves, or until a further step uses it up, which is assumed to take a second. An H atom that splits off an arriving molecule on a metal is assumed not to return. The layer is one packing in a small periodic cell, on an ideal slab, and a missing molecule repeats in every cell. A real layer has a range of gaps, and boundaries and dirt, and can spread aside to make room. A co-reactant can also change it, as by hydrolysing a silane's remaining ligands. So these numbers don't say whether a real film grows. No barrier in a layer has been checked against a measurement. Forty cases on layers were searched again, from another seed and with twice the effort. In r²SCAN+rVV10, 76 bound states moved by 0.06 eV on average (5% of the binding), and three were lower by 0.2 to 0.9 eV. 126 reactions' tops moved by 0.15 eV (13% of their mean distance from the gas's level): 12 were lower by 0.2 to 1.3 eV, and 14 higher by 0.2 to 1.0. So the fastest rate at 250 °C moved over a hundredfold on 17 of 75 faces. Both searches share their potentials and their rules for sites, and can miss the same path. These are calculated steps on ideal slabs, and no forecast of whether or where a film grows, even where the methods agree. A rule that we built on such steps called 22 of 50 published cases of selective deposition rightly (44%), where always saying “no selectivity” gets 25."], "members": [{"member": "amorphous HfO₂ with 6.7 OH per nm²", "r²SCAN+rVV10": -0.54, "rev-vdW-DF2": -0.48, "optB88-vdW": -0.74, "HSE06-D3(BJ)": -0.78, "ωB97M-V": -0.66}, {"member": "amorphous SiO₂ with 4.1 OH per nm²", "r²SCAN+rVV10": -0.51, "rev-vdW-DF2": -0.45, "optB88-vdW": -0.67, "HSE06-D3(BJ)": -0.68, "ωB97M-V": -0.61}, {"member": "bare Ru(0001)", "r²SCAN+rVV10": -0.68, "rev-vdW-DF2": -0.61, "optB88-vdW": -0.85}, {"member": "bare W(110)", "r²SCAN+rVV10": -0.72, "rev-vdW-DF2": -0.66, "optB88-vdW": -0.92}], "agreement": {"margin": 0.1, "all methods": {"on_each_member's_sign": {"agree": 4, "disagree": 0}, "on_each_pair's_order": {"agree": 4, "disagree": 0, "too_close_to_tell": 2}}, "rev-vdW-DF2 against r²SCAN+rVV10": {"on_each_member's_sign": {"agree": 4, "disagree": 0}, "on_each_pair's_order": {"agree": 4, "disagree": 0, "too_close_to_tell": 2}, "mean_difference": 0.0625, "mean_absolute_difference_as_percent_of_the_mean_size": 10.2, "mean_absolute_difference_in_changes_between_members_as_percent_of_their_mean_size": 3.9}, "optB88-vdW against r²SCAN+rVV10": {"on_each_member's_sign": {"agree": 4, "disagree": 0}, "on_each_pair's_order": {"agree": 4, "disagree": 0, "too_close_to_tell": 2}, "mean_difference": -0.182, "mean_absolute_difference_as_percent_of_the_mean_size": 29.8, "mean_absolute_difference_in_changes_between_members_as_percent_of_their_mean_size": 19.5}, "HSE06-D3(BJ) against r²SCAN+rVV10": {"on_each_member's_sign": {"agree": 2, "disagree": 0}, "on_each_pair's_order": {"agree": 0, "disagree": 0, "too_close_to_tell": 1}, "mean_difference": -0.205, "mean_absolute_difference_as_percent_of_the_mean_size": 39.0, "mean_absolute_difference_in_changes_between_members_as_percent_of_their_mean_size": null}, "ωB97M-V against r²SCAN+rVV10": {"on_each_member's_sign": {"agree": 2, "disagree": 0}, "on_each_pair's_order": {"agree": 0, "disagree": 0, "too_close_to_tell": 1}, "mean_difference": -0.11, "mean_absolute_difference_as_percent_of_the_mean_size": 21.0, "mean_absolute_difference_in_changes_between_members_as_percent_of_their_mean_size": null}}}, {"quantity": "the energy of the fastest reaction's top on the full layer, from the reactants, in eV", "methods_and_checks": ["Plane-wave PAW DFT on slabs in the DFT code. Learned potentials proposed the structures, r²SCAN+rVV10 converged them, and any other method is a single point on those. Energies have no zero-point terms. Each member has the fastest of its searched reactions, by transition-state theory at 250 °C and 10 Pa, so the sort can change along the series. A product can fall back until its by-product leaves, or until a further step uses it up, which is assumed to take a second. An H atom that splits off an arriving molecule on a metal is assumed not to return. The layer is one packing in a small periodic cell, on an ideal slab, and a missing molecule repeats in every cell. A real layer has a range of gaps, and boundaries and dirt, and can spread aside to make room. A co-reactant can also change it, as by hydrolysing a silane's remaining ligands. So these numbers don't say whether a real film grows. No barrier in a layer has been checked against a measurement. Forty cases on layers were searched again, from another seed and with twice the effort. In r²SCAN+rVV10, 76 bound states moved by 0.06 eV on average (5% of the binding), and three were lower by 0.2 to 0.9 eV. 126 reactions' tops moved by 0.15 eV (13% of their mean distance from the gas's level): 12 were lower by 0.2 to 1.3 eV, and 14 higher by 0.2 to 1.0. So the fastest rate at 250 °C moved over a hundredfold on 17 of 75 faces. Both searches share their potentials and their rules for sites, and can miss the same path. These are calculated steps on ideal slabs, and no forecast of whether or where a film grows, even where the methods agree. A rule that we built on such steps called 22 of 50 published cases of selective deposition rightly (44%), where always saying “no selectivity” gets 25."], "members": [{"member": "amorphous HfO₂ with 6.7 OH per nm²", "note": "O–H* + HfI₄ → O–HfI₃* + HI. Somewhere on its path other bonds changed too, or an inhibitor was pushed up.", "r²SCAN+rVV10": 0.24, "rev-vdW-DF2": 0.73, "optB88-vdW": 0.49, "HSE06-D3(BJ)": -0.17, "ωB97M-V": -0.29}, {"member": "amorphous SiO₂ with 4.1 OH per nm²", "note": "O–H* + HfI₄ → O–HfI₃* + HI.", "r²SCAN+rVV10": 1.33, "rev-vdW-DF2": 1.63, "optB88-vdW": 1.31, "HSE06-D3(BJ)": 1.09, "ωB97M-V": 0.79}, {"member": "bare Ru(0001)", "note": "HfI₄ → HfI₃* + I*, where the product has changes beyond this equation (1 of the inhibitors' Si–O bonds parted and 1 Hf–O bond formed with an inhibitor's O). Its top is a constrained structure, and no saddle. Somewhere on its path inhibitors have moved across the face, with no barrier calculated for that. Somewhere on its path other bonds changed too, or an inhibitor was pushed up.", "r²SCAN+rVV10": -0.9, "rev-vdW-DF2": -0.53, "optB88-vdW": -0.68}, {"member": "bare W(110)", "note": "HfI₄ → HfI₃* + I*. Its top is a constrained structure, and no saddle. Somewhere on its path inhibitors have moved across the face, with no barrier calculated for that.", "r²SCAN+rVV10": -0.35, "rev-vdW-DF2": -0.13, "optB88-vdW": -0.42}], "agreement": {"margin": 0.1, "all methods": {"on_each_member's_sign": {"agree": 3, "disagree": 1}, "on_each_pair's_order": {"agree": 6, "disagree": 0}}, "rev-vdW-DF2 against r²SCAN+rVV10": {"on_each_member's_sign": {"agree": 4, "disagree": 0}, "on_each_pair's_order": {"agree": 6, "disagree": 0}, "mean_difference": 0.345, "mean_absolute_difference_as_percent_of_the_mean_size": 48.9, "mean_absolute_difference_in_changes_between_members_as_percent_of_their_mean_size": 12.1}, "optB88-vdW against r²SCAN+rVV10": {"on_each_member's_sign": {"agree": 4, "disagree": 0}, "on_each_pair's_order": {"agree": 6, "disagree": 0}, "mean_difference": 0.095, "mean_absolute_difference_as_percent_of_the_mean_size": 19.9, "mean_absolute_difference_in_changes_between_members_as_percent_of_their_mean_size": 16.5}, "HSE06-D3(BJ) against r²SCAN+rVV10": {"on_each_member's_sign": {"agree": 1, "disagree": 1}, "on_each_pair's_order": {"agree": 1, "disagree": 0}, "mean_difference": -0.325, "mean_absolute_difference_as_percent_of_the_mean_size": 41.4, "mean_absolute_difference_in_changes_between_members_as_percent_of_their_mean_size": 15.6}, "ωB97M-V against r²SCAN+rVV10": {"on_each_member's_sign": {"agree": 1, "disagree": 1}, "on_each_pair's_order": {"agree": 1, "disagree": 0}, "mean_difference": -0.535, "mean_absolute_difference_as_percent_of_the_mean_size": 68.2, "mean_absolute_difference_in_changes_between_members_as_percent_of_their_mean_size": 0.9}}}, {"quantity": "the whole precursor's adsorption energy on the layer with one molecule missing, in eV", "methods_and_checks": ["Plane-wave PAW DFT on slabs in the DFT code. Learned potentials proposed the structures, r²SCAN+rVV10 converged them, and any other method is a single point on those. Energies have no zero-point terms. Each member has the fastest of its searched reactions, by transition-state theory at 250 °C and 10 Pa, so the sort can change along the series. A product can fall back until its by-product leaves, or until a further step uses it up, which is assumed to take a second. An H atom that splits off an arriving molecule on a metal is assumed not to return. The layer is one packing in a small periodic cell, on an ideal slab, and a missing molecule repeats in every cell. A real layer has a range of gaps, and boundaries and dirt, and can spread aside to make room. A co-reactant can also change it, as by hydrolysing a silane's remaining ligands. So these numbers don't say whether a real film grows. No barrier in a layer has been checked against a measurement. Forty cases on layers were searched again, from another seed and with twice the effort. In r²SCAN+rVV10, 76 bound states moved by 0.06 eV on average (5% of the binding), and three were lower by 0.2 to 0.9 eV. 126 reactions' tops moved by 0.15 eV (13% of their mean distance from the gas's level): 12 were lower by 0.2 to 1.3 eV, and 14 higher by 0.2 to 1.0. So the fastest rate at 250 °C moved over a hundredfold on 17 of 75 faces. Both searches share their potentials and their rules for sites, and can miss the same path. These are calculated steps on ideal slabs, and no forecast of whether or where a film grows, even where the methods agree. A rule that we built on such steps called 22 of 50 published cases of selective deposition rightly (44%), where always saying “no selectivity” gets 25."], "members": [{"member": "amorphous HfO₂ with 6.7 OH per nm²", "r²SCAN+rVV10": -1.37, "rev-vdW-DF2": -1.17, "optB88-vdW": -1.54, "HSE06-D3(BJ)": -1.87, "ωB97M-V": -1.72}, {"member": "amorphous SiO₂ with 4.1 OH per nm²", "r²SCAN+rVV10": -1.39, "rev-vdW-DF2": -1.1, "optB88-vdW": -1.41, "HSE06-D3(BJ)": -1.55, "ωB97M-V": -1.67}, {"member": "bare Ru(0001)", "r²SCAN+rVV10": -5.18, "rev-vdW-DF2": -4.55, "optB88-vdW": -4.46}, {"member": "bare W(110)", "r²SCAN+rVV10": -4.64, "rev-vdW-DF2": -4.09, "optB88-vdW": -3.97}], "agreement": {"margin": 0.1, "all methods": {"on_each_member's_sign": {"agree": 4, "disagree": 0}, "on_each_pair's_order": {"agree": 5, "disagree": 0, "too_close_to_tell": 1}}, "rev-vdW-DF2 against r²SCAN+rVV10": {"on_each_member's_sign": {"agree": 4, "disagree": 0}, "on_each_pair's_order": {"agree": 5, "disagree": 0, "too_close_to_tell": 1}, "mean_difference": 0.417, "mean_absolute_difference_as_percent_of_the_mean_size": 13.3, "mean_absolute_difference_in_changes_between_members_as_percent_of_their_mean_size": 10.6}, "optB88-vdW against r²SCAN+rVV10": {"on_each_member's_sign": {"agree": 4, "disagree": 0}, "on_each_pair's_order": {"agree": 5, "disagree": 0, "too_close_to_tell": 1}, "mean_difference": 0.3, "mean_absolute_difference_as_percent_of_the_mean_size": 12.6, "mean_absolute_difference_in_changes_between_members_as_percent_of_their_mean_size": 22.9}, "HSE06-D3(BJ) against r²SCAN+rVV10": {"on_each_member's_sign": {"agree": 2, "disagree": 0}, "on_each_pair's_order": {"agree": 0, "disagree": 0, "too_close_to_tell": 1}, "mean_difference": -0.33, "mean_absolute_difference_as_percent_of_the_mean_size": 23.9, "mean_absolute_difference_in_changes_between_members_as_percent_of_their_mean_size": null}, "ωB97M-V against r²SCAN+rVV10": {"on_each_member's_sign": {"agree": 2, "disagree": 0}, "on_each_pair's_order": {"agree": 0, "disagree": 0, "too_close_to_tell": 1}, "mean_difference": -0.315, "mean_absolute_difference_as_percent_of_the_mean_size": 22.8, "mean_absolute_difference_in_changes_between_members_as_percent_of_their_mean_size": null}}}, {"quantity": "the energy of the fastest reaction's top on the layer with one molecule missing, from the reactants, in eV", "methods_and_checks": ["Plane-wave PAW DFT on slabs in the DFT code. Learned potentials proposed the structures, r²SCAN+rVV10 converged them, and any other method is a single point on those. Energies have no zero-point terms. Each member has the fastest of its searched reactions, by transition-state theory at 250 °C and 10 Pa, so the sort can change along the series. A product can fall back until its by-product leaves, or until a further step uses it up, which is assumed to take a second. An H atom that splits off an arriving molecule on a metal is assumed not to return. The layer is one packing in a small periodic cell, on an ideal slab, and a missing molecule repeats in every cell. A real layer has a range of gaps, and boundaries and dirt, and can spread aside to make room. A co-reactant can also change it, as by hydrolysing a silane's remaining ligands. So these numbers don't say whether a real film grows. No barrier in a layer has been checked against a measurement. Forty cases on layers were searched again, from another seed and with twice the effort. In r²SCAN+rVV10, 76 bound states moved by 0.06 eV on average (5% of the binding), and three were lower by 0.2 to 0.9 eV. 126 reactions' tops moved by 0.15 eV (13% of their mean distance from the gas's level): 12 were lower by 0.2 to 1.3 eV, and 14 higher by 0.2 to 1.0. So the fastest rate at 250 °C moved over a hundredfold on 17 of 75 faces. Both searches share their potentials and their rules for sites, and can miss the same path. These are calculated steps on ideal slabs, and no forecast of whether or where a film grows, even where the methods agree. A rule that we built on such steps called 22 of 50 published cases of selective deposition rightly (44%), where always saying “no selectivity” gets 25."], "members": [{"member": "amorphous HfO₂ with 6.7 OH per nm²", "note": "O–H* + HfI₄ → O–HfI₃* + HI. Its top is a constrained structure, and no saddle. The path was still rising at its top, so the true one may be higher, unless that rise was only the springs' strain. Somewhere on its path other bonds changed too, or an inhibitor was pushed up.", "r²SCAN+rVV10": -0.2, "rev-vdW-DF2": -0.12, "optB88-vdW": -0.47, "HSE06-D3(BJ)": -0.58, "ωB97M-V": -0.31}, {"member": "amorphous SiO₂ with 4.1 OH per nm²", "note": "O–H* + HfI₄ → O–HfI₃* + HI.", "r²SCAN+rVV10": -0.7, "rev-vdW-DF2": -0.45, "optB88-vdW": -0.82, "HSE06-D3(BJ)": -1.08, "ωB97M-V": -0.92}, {"member": "bare Ru(0001)", "note": "HfI₄ → HfI₃* + I*.", "r²SCAN+rVV10": -5.07, "rev-vdW-DF2": -4.4, "optB88-vdW": -4.24}, {"member": "bare W(110)", "note": "HfI₄ → HfI₃* + I*.", "r²SCAN+rVV10": -4.29, "rev-vdW-DF2": -3.79, "optB88-vdW": -3.71}], "agreement": {"margin": 0.1, "all methods": {"on_each_member's_sign": {"agree": 4, "disagree": 0}, "on_each_pair's_order": {"agree": 6, "disagree": 0}}, "rev-vdW-DF2 against r²SCAN+rVV10": {"on_each_member's_sign": {"agree": 4, "disagree": 0}, "on_each_pair's_order": {"agree": 6, "disagree": 0}, "mean_difference": 0.375, "mean_absolute_difference_as_percent_of_the_mean_size": 14.6, "mean_absolute_difference_in_changes_between_members_as_percent_of_their_mean_size": 11.1}, "optB88-vdW against r²SCAN+rVV10": {"on_each_member's_sign": {"agree": 4, "disagree": 0}, "on_each_pair's_order": {"agree": 6, "disagree": 0}, "mean_difference": 0.255, "mean_absolute_difference_as_percent_of_the_mean_size": 17.5, "mean_absolute_difference_in_changes_between_members_as_percent_of_their_mean_size": 22.0}, "HSE06-D3(BJ) against r²SCAN+rVV10": {"on_each_member's_sign": {"agree": 2, "disagree": 0}, "on_each_pair's_order": {"agree": 1, "disagree": 0}, "mean_difference": -0.38, "mean_absolute_difference_as_percent_of_the_mean_size": 84.4, "mean_absolute_difference_in_changes_between_members_as_percent_of_their_mean_size": 0.0}, "ωB97M-V against r²SCAN+rVV10": {"on_each_member's_sign": {"agree": 2, "disagree": 0}, "on_each_pair's_order": {"agree": 1, "disagree": 0}, "mean_difference": -0.165, "mean_absolute_difference_as_percent_of_the_mean_size": 36.7, "mean_absolute_difference_in_changes_between_members_as_percent_of_their_mean_size": 22.0}}}]}